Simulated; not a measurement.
{"series": "Crystals of Mo and N", "what_changes": "the composition, and with it the structure", "about": "These values are gathered from the members' own records, and the series may have further members that aren't given here. A pair of members is compared in the methods that have both. The methods disagree on it if two put it in opposite orders, each by more than any stated margin, and it's otherwise too close to tell if one is within that margin. Signs are counted likewise. A percentage is null where the mean size is within the margin. Agreement between methods doesn't show that they're right.", "quantities": [{"quantity": "the static energy of formation from the elements, in eV an atom", "methods_and_checks": ["Plane-wave PAW DFT, with no Hubbard U or spin–orbit coupling. rev-vdW-DF2 made the structures, and the other functionals are single points on those. Each energy had a search for lower electronic states, and is extrapolated to no smearing. optB88-vdW is close kin to rev-vdW-DF2, so their agreement shows little, and RPBE has no dispersion, which leaves layered and molecular crystals strained or unbound. N is counted from the free molecule. This sort of solid hasn't been checked against measurements here."], "members": [{"member": "Mo2N in I4_1/amd (141)", "rev-vdW-DF2": -0.379, "r²SCAN+rVV10": -0.371, "optB88-vdW": -0.376, "RPBE": -0.147}, {"member": "MoN in P6_3mc (186)", "rev-vdW-DF2": -0.571, "r²SCAN+rVV10": -0.587, "optB88-vdW": -0.574, "RPBE": -0.222}], "agreement": {"margin": 0.01, "all methods": {"on_each_member's_sign": {"agree": 2, "disagree": 0}, "on_each_pair's_order": {"agree": 1, "disagree": 0}}, "r²SCAN+rVV10 against rev-vdW-DF2": {"on_each_member's_sign": {"agree": 2, "disagree": 0}, "on_each_pair's_order": {"agree": 1, "disagree": 0}, "mean_difference": -0.004, "mean_absolute_difference_as_percent_of_the_mean_size": 2.5, "mean_absolute_difference_in_changes_between_members_as_percent_of_their_mean_size": 12.5}, "optB88-vdW against rev-vdW-DF2": {"on_each_member's_sign": {"agree": 2, "disagree": 0}, "on_each_pair's_order": {"agree": 1, "disagree": 0}, "mean_difference": 0.0, "mean_absolute_difference_as_percent_of_the_mean_size": 0.6, "mean_absolute_difference_in_changes_between_members_as_percent_of_their_mean_size": 3.1}, "RPBE against rev-vdW-DF2": {"on_each_member's_sign": {"agree": 2, "disagree": 0}, "on_each_pair's_order": {"agree": 1, "disagree": 0}, "mean_difference": 0.29, "mean_absolute_difference_as_percent_of_the_mean_size": 61.2, "mean_absolute_difference_in_changes_between_members_as_percent_of_their_mean_size": 60.9}}}]}